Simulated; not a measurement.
{"property": "nucleation of a metal on a surface: a small cluster, flat against heaped", "metal": "Re", "atoms": 3, "substrate": "monolayer MoTe₂", "series": ["Re clusters on monolayer MoTe₂, by the number of atoms", "Clusters of 3 atoms on monolayer MoTe₂, by the metal", "Clusters of 3 Re atoms, by the substrate"], "slab": "It's one free-standing layer. Its cell has 48 atoms.", "method": "Plane-wave PAW DFT, with a dipole correction, a 2×2 k-mesh and 0.03 eV of Gaussian smearing, from which the energies are extrapolated to none. r²SCAN+rVV10 (cutoff 450 eV) chose the structures. PBEsol (420 eV) and rev-vdW-DF2 (420 eV) relaxed those again wherever they give a value, with no wider search. Each of these has its own lattice constant. In the DFT code each final energy had a search for lower electronic states with collinear spins, which doesn't try every magnetic order. There is no spin–orbit, zero-point or thermal term, and no vibrations were calculated. The free atom is in each method's lowest state, which needn't be the real atom's.", "search": "The learned potentials PET-MAD-S v1.6.0 and PET-OMat-S v1.0.0 (with D3) and a third one relaxed 434 random, grown and altered starts, some of them as deep as the lone adatom, and any that split or came within 4.3 Å of its periodic image was dropped. r²SCAN+rVV10 at 450 eV on a 1×1 k-mesh shifted off Γ began to relax 21 of their low structures, and went on with 8, of which 5 had the full settings. A potential also chose some of the relaxations' steps, but every structure here ends on DFT's own forces (at most 0.06 eV/Å, or 0.08 in the other relaxed methods).", "definitions": "A cluster is heaped if an atom sits on top of others, or stands over 1.2 Å above one and clearly further from the slab, so an upright one counts. Any other is called flat, and can be tilted, puckered or even three-dimensional. Either may be a saddle. One under which a bond of the slab has parted counts apart, as reacted. Reactions, alloying and defects weren't searched for. But for their difference, the energies are of the lower of flat and heaped, and a positive binding is a gain.", "known_errors": "This method missed our own marks against measurements. In r²SCAN+rVV10, dimers' binding on metals had a median error of 47% (0.09 eV; always guessing the measured median gives 34%), too strong in 6 of 14, with the right sign in 10 of 11 changes over 0.1 eV. Lone atoms' binding, nearly all on metals, had a median error of 26% (0.53 eV; always guessing the measured median gives 15%), too strong in 21 of 26, with the right sign in 48 of 62 changes over 0.1 eV. Whether the flat cluster of six is the lower gave the observed wetting in 50 of 59 pairs, and wrongly said 'wets' in 9 and 'does not wet' in 0, while guessing that metals alone are wetted gets 50. No nitride, silica or passivated face was among these. A search of twice the effort from another seed, on 25 random pairs of this sort, ended over 0.1 eV lower for 8 of 129 structures and as much higher for 1 (by at most 1.2 eV, or 11% of that one's binding against free atoms). It found 6 forms that the first hadn't, and missed 3. With a denser mesh (and a metal one layer thicker) or a wider sheet, the binding per atom of 12 clusters of four against free atoms moved by at most 0.09 eV (2%). Heaped less flat moved by at most 0.11 eV (10% of its mean size), but for one case whose new search missed the lowest heap, by 2.0 eV.", "doubts": ["Some of these results are doubtful; see the notes after them."], "note": "Its flat form's atoms differ in height by 1.4 Å, so that form isn't a level layer.", "energies_eV": {"heaped less flat, for the whole cluster (positive if flat is lower)": {"r²SCAN+rVV10": -0.26}, "binding per atom, against lone adatoms": {"r²SCAN+rVV10": -1.26, "PBEsol": -0.83, "rev-vdW-DF2": -0.88}, "binding of the last atom, against a lone adatom": {"r²SCAN+rVV10": 0.09, "PBEsol": 0.82, "rev-vdW-DF2": 0.52}, "energy per atom over the bulk metal": {"r²SCAN+rVV10": 4.44, "PBEsol": 4.33, "rev-vdW-DF2": 4.21}, "binding per atom, against free atoms": {"r²SCAN+rVV10": 3.52, "PBEsol": 4.45, "rev-vdW-DF2": 3.88}}, "agreement_on_the_sign": {"binding per atom, against lone adatoms": "all 3 methods agree"}, "changes_of_form": ["In PBEsol the flat cluster became heaped.", "In rev-vdW-DF2 the flat cluster became heaped."], "reacted_over_the_lowest_intact_in_r²SCAN+rVV10_eV": -7.48, "structures_in_r²SCAN+rVV10": {"surface_cell_ang": [[14.16, 0.0], [7.08, 12.26]], "flat": {"shape": "planar", "raised_atoms": 0, "distances_between_neighbours_ang": [2.18, 2.33, 2.53], "each_atom's_nearest_in_the_slab_ang": ["Te 2.57, Te 2.59, Te 2.64", "Te 2.87", "Te 2.71, Te 2.82"], "heights_over_the_clean_slab's_highest_atom_but_H_ang": [1.42, 2.78, 2.06], "largest_move_of_a_slab_atom_but_H_ang": 0.21, "bader_charge_e": 0.22, "atoms'_Hirshfeld_moments_muB": [0.0, 0.9, 0.2], "moment_of_the_cell_muB": 1.0, "highest_filled_and_lowest_empty_level_on_the_mesh_from_the_vacuum_eV": [-4.45, -4.0], "binding_within_the_cluster_lifted_off_and_frozen_eV": 6.56, "binding_of_that_frozen_cluster_to_the_slab_eV": 3.75, "distance_to_its_periodic_image_ang": 11.8, "atoms_from_its_middle_ang": ["Re -1.19 0.48 -0.67", "Re 0.68 0.78 0.69", "Re 0.52 -1.27 -0.03"], "nearest_slab_atoms_ang": ["Te -1.33 -1.64 -2.12", "Te 0.64 1.71 -2.02", "Te -3.15 1.64 -2.01", "Te 2.31 -1.49 -2.04", "Mo -1.33 0.59 -3.81"]}, "heaped": {"shape": "planar", "raised_atoms": 1, "distances_between_neighbours_ang": [2.26, 2.26, 2.68], "each_atom's_nearest_in_the_slab_ang": ["Te 2.56, Te 2.64, Te 2.79", "Te 2.56, Te 2.64, Te 2.79", "Te 3.68"], "heights_over_the_clean_slab's_highest_atom_but_H_ang": [1.56, 1.56, 3.35], "largest_move_of_a_slab_atom_but_H_ang": 0.32, "bader_charge_e": 0.2, "atoms'_Hirshfeld_moments_muB": [0.7, 0.7, -0.6], "moment_of_the_cell_muB": 1.0, "highest_filled_and_lowest_empty_level_on_the_mesh_from_the_vacuum_eV": [-4.19, -3.83], "binding_within_the_cluster_lifted_off_and_frozen_eV": 6.49, "binding_of_that_frozen_cluster_to_the_slab_eV": 4.08, "distance_to_its_periodic_image_ang": 11.5, "atoms_from_its_middle_ang": ["Re -0.59 1.21 -0.60", "Re 0.75 -1.11 -0.60", "Re -0.17 -0.10 1.19"], "nearest_slab_atoms_ang": ["Te -1.07 -0.62 -2.33", "Te 2.78 -0.43 -2.14", "Te 1.02 2.62 -2.14", "Te 0.92 -3.50 -2.03", "Te -2.58 2.55 -2.03", "Mo 0.99 -1.51 -3.94", "Mo -0.82 1.61 -3.94"]}, "reacted": {"shape": "planar", "distances_between_neighbours_ang": [2.54, 2.73, 2.73], "each_atom's_nearest_in_the_slab_ang": ["Te 2.67, Te 2.72, Te 2.76, Mo 2.79, Mo 2.82, Te 2.85", "Mo 2.47, Mo 2.47, Te 2.57, Te 2.70, Te 2.70", "Te 2.67, Te 2.72, Te 2.76, Mo 2.79, Mo 2.82, Mo 2.85"], "heights_over_the_clean_slab's_highest_atom_but_H_ang": [-1.11, -0.62, -1.11], "slab_bonds_parted": {"Mo–Te": 4}, "largest_move_of_a_slab_atom_but_H_ang": 1.63, "bader_charge_e": 0.12, "atoms'_Hirshfeld_moments_muB": [0.0, 0.0, 0.0], "moment_of_the_cell_muB": 1.0, "highest_filled_and_lowest_empty_level_on_the_mesh_from_the_vacuum_eV": [-4.23, -4.03], "distance_to_its_periodic_image_ang": 11.5, "atoms_from_its_middle_ang": ["Re 0.05 -1.50 -0.16", "Re -1.37 0.79 0.33", "Re 1.32 0.71 -0.16"], "nearest_slab_atoms_ang": ["Mo -0.48 2.63 -1.07", "Mo -2.52 -0.90 -1.07", "Te 0.18 -0.10 2.17", "Te 3.59 0.38 1.21", "Te 1.46 -3.30 1.21", "Te -3.90 0.20 1.06", "Te -2.13 3.27 1.06", "Te -2.09 -2.89 0.88", "Te 1.45 3.26 0.88", "Mo 3.47 2.41 -0.82", "Mo -0.35 -4.21 -0.82", "Te -0.39 0.22 -2.39", "Mo 2.88 -1.66 -0.51", "Te 1.32 -2.84 -2.41", "Te 3.12 0.28 -2.41", "Mo -3.73 2.15 -0.89"]}}, "lone_adatom": {"binding_against_the_free_atom_eV": {"r²SCAN+rVV10": 4.79, "PBEsol": 5.28, "rev-vdW-DF2": 4.76}, "in_r²SCAN+rVV10": {"each_atom's_nearest_in_the_slab_ang": ["Mo 2.53, Mo 2.53, Mo 2.53, Te 2.70, Te 2.70, Te 2.70"], "heights_over_the_clean_slab's_highest_atom_but_H_ang": [-1.79], "largest_move_of_a_slab_atom_but_H_ang": 0.49, "bader_charge_e": -0.01, "atoms'_Hirshfeld_moments_muB": [0.5], "moment_of_the_cell_muB": 3.0, "highest_filled_and_lowest_empty_level_on_the_mesh_from_the_vacuum_eV": [-4.28, -4.06]}}, "free_atom's_unpaired_electrons": {"r²SCAN+rVV10": 5.0, "PBEsol": 5.0, "rev-vdW-DF2": 5.0, "HSE06+D3(BJ)": 5.0}, "bulk_metal_cohesive_energy_eV": {"r²SCAN+rVV10": 7.96, "PBEsol": 8.79, "rev-vdW-DF2": 8.08}, "clean_slab_in_r²SCAN+rVV10": {"band_edges_from_the_vacuum_on_a_3x3_mesh_through_Gamma_eV": [-5.07, -3.9]}, "other_runs": "Those of the lone adatom, the clean slab and the other references are in this pair's record of two atoms, and each smaller cluster's in its own.", "notes_on_the_results": {"doubts": ["The lone adatom lies 1.8 Å below the slab's highest atom but H, and so in the surface or a hollow of it.", "In r²SCAN+rVV10 the lone adatom has sunk into the surface, while 3 of the 3 atoms of the cluster that the energies use lie over 1.5 Å higher. So its bindings against lone adatoms include the cost of bringing those up, and don't say how atoms bind when they meet on top of the surface.", "With 2 and 3 Re a reacted structure lies lower in r²SCAN+rVV10, so the intact ones that the energies use are only metastable."]}, "run_times": ["relaxations with a learned potential, and not DFT, 4 runs (51 atoms): 1 to 12 s each on one shared H100.", "search for a cluster's structures on the learned potential PET-MAD-S v1.6.0 (51 atoms): 151 s on 8 vCPUs (Intel Xeon).", "search for a cluster's structures on the learned potential PET-OMat-S v1.0.0 (51 atoms): 259 s on 8 vCPUs (AMD EPYC).", "r²SCAN+rVV10 points of a first look at a cluster, in the DFT code, 10 runs (51 atoms): 16 to 25 s each on one H100.", "r²SCAN+rVV10 points of a first look at a cluster (first steps chosen on PET-MAD-S v1.6.0, corrected to them), in the DFT code, 6 runs (51 atoms): 24 to 28 s each on one H100.", "r²SCAN+rVV10 points of a first look at a cluster (first steps chosen on PET-OMat-S v1.0.0, corrected to them), in the DFT code, 5 runs (51 atoms): 24 to 34 s each on one H100.", "r²SCAN+rVV10 points that relax a cluster (first steps chosen on PET-MAD-S v1.6.0, corrected to them), in the DFT code, 3 runs (51 atoms): 22 to 26 s each on one H100.", "r²SCAN+rVV10 points that relax a cluster, in the DFT code, 3 runs (51 atoms): 12 to 19 s each on one H100.", "r²SCAN+rVV10 points that relax a cluster (first steps chosen on PET-OMat-S v1.0.0, corrected to them), in the DFT code, 2 runs (51 atoms): 27 to 49 s each on one H100.", "r²SCAN+rVV10 points that relax a cluster, with the search for lower states (first steps chosen on PET-MAD-S v1.6.0, corrected to them), in the DFT code, 2 runs (51 atoms): 48 to 54 s each on one H100.", "r²SCAN+rVV10 points that relax a cluster, with the search for lower states, in the DFT code, 2 runs (51 atoms): 33 to 78 s each on one H100.", "search for a cluster's structures at the lone adatom's depth, on the learned potential PET-MAD-S v1.6.0, 2 runs (51 atoms): 65 to 87 s each on 16 vCPUs (AMD EPYC, Intel Xeon).", "search for a cluster's structures at the lone adatom's depth, on the learned potential PET-OMat-S v1.0.0, 2 runs (51 atoms): 39 to 49 s each on 16 vCPUs (Intel Xeon).", "r²SCAN+rVV10 points that relax a cluster, with the search for lower states (first steps chosen on PET-OMat-S v1.0.0, corrected to them), in the DFT code (51 atoms): 47 s on one H100.", "PBEsol points that relax a cluster, with the search for lower states (first steps chosen on PET-MAD-S v1.6.0, corrected to them), in the DFT code, 2 runs (51 atoms): 32 to 51 s each on one H100.", "rev-vdW-DF2 points that relax a cluster, with the search for lower states (first steps chosen on PET-MAD-S v1.6.0, corrected to them), in the DFT code, 2 runs (51 atoms): 35 to 41 s each on one H100.", "r²SCAN+rVV10 single points of a cluster lifted off its slab, with the search for lower states, in the DFT code, 2 runs (3 atoms): 16 s each on one H100."]}